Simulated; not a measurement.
{"property": "local vibrational modes of a defect", "host": "α-Al₂O₃", "formula": "Al2O3", "defect": "an interstitial Al", "symbol": "Al_i", "charge": "+3", "space_group_of_the_host": "R-3c", "series": ["Local modes of an interstitial atom in α-Al₂O₃", "Local modes of Al_i in α-Al₂O₃, by charge", "Local modes of Al_i(+3) across hosts"], "method": "Every value is calculated by DFT, and not measured, in the plane-wave PAW program VASP 6.6.1, and is in the meta-GGA r²SCAN unless it's under another method's name. The cell has 80 sites, on the lattice of r²SCAN in our DFT code, with one mean-value k-point, a cutoff of 500 eV and the PAW files Al and O_GW_new. Its charge has a uniform background, and its forces no correction for that. Each run began with a rough one in PBEsol, from neutral atoms, whose mismatch in charge can set off a BRMIX warning there. The form and spin that it starts from were the lowest at this charge in HSE06, in a search of many sites, shapes and spins in our DFT code, in which this charge is stable for some Fermi levels. That leaves out states whose carrier spreads into the host's bands. Such a search misses a lower form in about 4% of cases. r²SCAN relaxed that start, and moved the light atom (Al#1) by ±0.02 Å along three axes. The other force constants began as the perfect supercell's in r²SCAN, with guessed springs for new bonds. Those that a local mode needs were then calculated, by further moves along it, until at least 95% of it lay along calculated moves. That analysis is by our own code. To compare methods, the screened hybrid HSE06 and the GGAs PBEsol and RPBE were each set to relax the defect in that cell, and to move one light atom there along its stiffest axis. All keep that one lattice. Each method's own would change its values. There is no dispersion term, spin–orbit coupling, temperature or zero-point expansion of the lattice.", "lab_check": "For modes of heavier atoms, r²SCAN passed a check against 45 measured lines in semiconductors, with none in an oxide. It found no mode for one. Its harmonic values of the rest were 2.0% off on average and 9% at worst, and its changes between defects in one host were 8% off, with the right sign in 269 of the 270 that were over 3%. HSE06 was about 2% off, and PBEsol and RPBE 3 to 4% too low. Over both H and heavier atoms, 45 isotope shifts were 4.6% off. Most of the measured lines were read in abstracts, reviews and tables, and no mode in a gap of the host's bands was among them.", "known_error": "In 95 defects in oxides, nitrides and other crystals with wide gaps, a cell of about twice this size changed local modes by 0.5% on average and 2.6% at most, but for one that relaxed otherwise. A 2×2×2 k-mesh changed those of about 120 defects by 0.2% on average and 3% at most. Harder PAW files at 950 eV changed 115 defects' modes by 0.5% on average and 7% at most. Moving every atom changed three defects' by at most 0.2%. A mode near a band's edge can count as local in one cell and not in another, and one can be missed if it's weakly localised, above all in a gap, or if it lies mostly on a displaced neighbour. Under 1,000 cm⁻¹ HSE06's values, which come from its forces, are now and then rough. ", "definitions": "A local mode here lies outside the perfect crystal's phonon bands (over 1% above their top, or in a gap and 2.5% clear of them), and has at least 30% of its kinetic energy on the light atoms and their neighbours. The defect's other atoms may have modes of their own, which are given apart, and only where they were calculated and lie over 2% above the bands. The point group is that of the atoms within about 3 Å of the defect, to 0.05 Å. Modes that it makes degenerate are given as one, at their mean, since the cell's shape and its k-points can split them, and can lower the point group too. Wavenumbers are harmonic unless they're called anharmonic, and are for each element's commonest isotope. Whether a mode shows in infrared absorption or Raman scattering isn't calculated. A light atom's force constants and own wavenumbers are with every other atom held, along its three principal axes, and aren't lines of a spectrum. Its quartiles are those of the wavenumbers among which its kinetic energy along that axis is shared once all atoms move. Inside the host's bands these are rough, since they rest mostly on the perfect crystal's force constants, and are no sharp lines. A small v is a vacancy.", "structure_in_r²SCAN": {"shape": "One Al lies between the sites, with 6 O at 1.86 Å and 2 Al at 2.31 Å.", "point_group": "S6", "atoms_Å": {"Al#1": "0.000 0.000 0.000", "O#2": "-0.799 1.290 1.069", "O#3": "0.799 -1.290 -1.069", "O#4": "1.518 0.047 1.069", "O#5": "-1.518 -0.047 -1.069", "O#6": "-0.717 -1.340 1.069", "O#7": "0.717 1.340 -1.069", "Al#8": "0.000 -0.001 -2.310", "Al#9": "-0.001 0.000 2.310"}, "largest_force_left_eV/Å": 0.007}, "electrons_in_r²SCAN": {"net_spin_μB": 0, "least_gap_within_one_spin_at_the_k_point_eV": 7.95, "energies_of_other_net_spins_above_it_unrelaxed_eV": {"2 μB": 7.96}}, "top_of_the_host's_phonon_bands_in_r²SCAN": "877 cm⁻¹, from the force constants of a perfect cell of 190 sites. Those lack the long-range field of the longest longitudinal optical waves, which may lie higher, or in a gap. Without that field a gap among the optical bands can also close, and a mode in it then isn't listed.", "local_modes": "In r²SCAN none was found about Al#1, whose motion is shared among the host's own modes, or only weakly localised.", "light_atoms_in_r²SCAN": [{"atom": "Al#1", "neighbours_Å": {"O#2": 1.857, "O#3": 1.857, "O#4": 1.857, "O#5": 1.857, "O#7": 1.858, "O#6": 1.858, "Al#9": 2.31, "Al#8": 2.31}, "principal_axes": [{"axis": "0.00 0.00 1.00", "force_constant_eV/Å²": 42.3, "own_wavenumber_cm⁻¹": 653, "quartiles_cm⁻¹": [410, 690, 780]}, {"axis": "-0.67 0.74 0.00", "force_constant_eV/Å²": 24.0, "own_wavenumber_cm⁻¹": 492, "quartiles_cm⁻¹": [330, 420, 590]}, {"axis": "0.74 0.67 0.00", "force_constant_eV/Å²": 24.0, "own_wavenumber_cm⁻¹": 491, "quartiles_cm⁻¹": [330, 420, 590]}]}], "own_wavenumber_of_Al#1_along_its_stiffest_axis": {"by_method_cm⁻¹": {"r²SCAN": 653, "HSE06": 648, "PBEsol": 639, "RPBE": 639}, "methods'_range_as_%_of_their_mean": 2.1}, "bonds_by_method_Å": {"mean from Al#1 to O#2, O#3, O#4, O#5, O#7 and O#6": {"r²SCAN": 1.857, "HSE06": 1.857, "PBEsol": 1.863, "RPBE": 1.867}}, "host_crystal": {"primitive_cell_Å": ["-4.7596 0.0000 0.0000", "2.3798 -4.1219 0.0000", "-2.3798 1.3740 4.3321"], "supercell_matrices": {"80 sites": [[-2, -2, 0], [-2, 0, 0], [0, 0, -2]]}}, "run_times": ["r²SCAN relaxation, force constants and local modes, in VASP, in the small cell (81 atoms): 577 s on 16 vCPUs (AMD EPYC).", "HSE06 relaxation and displacements, in VASP, in the small cell (81 atoms): 746 s on 16 vCPUs (AMD EPYC).", "PBEsol relaxation and displacements, in VASP, in the small cell (81 atoms): 167 s on 16 vCPUs (AMD EPYC).", "RPBE relaxation and displacements, in VASP, in the small cell (81 atoms): 208 s on 16 vCPUs (Intel Xeon).", "r²SCAN single point at another spin, in VASP, in the small cell (81 atoms): 130 s on 16 vCPUs (Intel Xeon)."]}